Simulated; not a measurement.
{"material": "amorphous Si₈₀Al₂₀ oxynitride with 32% N", "family": "silicate, aluminate and oxynitride glasses", "design": {"Al": 20, "Mg": 0, "Sr": 0, "La": 0, "Y": 0, "Sc": 0, "Ta": 0, "Ti": 0, "nitrogen": 32}, "nominal_atomic_percent": {"Si": 30.33, "Al": 7.58, "O": 42.22, "N": 19.87}, "method": "One small cell of this glass, which a learned potential quenched from the melt. r²SCAN in the DFT code relaxed the atoms without spin, in a cell whose volume the potential had set, and HSE06 was run on the result. A gap lies between a cell's highest filled and lowest empty levels at Γ, so tail and defect states count. The formation energy is from the elements' crystals and O₂ and N₂ molecules, with no correction. The quench is many orders of magnitude faster than any real melt's, and the glass has no hydrogen or pores, so a deposited film may be denser or lighter. This composition may crystallise, unmix or lose nitrogen when it is really melted.", "check_against_measurements": "None of these values has been checked against measurements.", "atoms_in_the_cell": {"Al": 6, "N": 16, "O": 33, "Si": 24}, "shows_crystalline_order": false, "formation_energy_ev_per_atom": -2.235, "r2scan_gap_ev": 3.777, "hse06_gap_ev": 4.735, "relaxation": {"converged": true, "steps": 5, "energy_change_ev": -0.082, "largest_force_left_ev_per_angstrom": 0.048}, "structure_from_the_learned_potential": {"cubic_cell_side_angstrom": 10.02, "positions_angstrom": {"Al": [[6.167, 1.02, 7.296], [3.846, 2.421, 0.481], [4.798, 0.582, 4.39], [2.441, 2.572, 3.545], [4.923, 5.271, 3.9], [1.635, 7.448, 2.725]], "N": [[6.561, 4.511, 3.601], [9.19, 5.508, 4.189], [1.716, 0.074, 0.994], [7.129, 6.908, 2.261], [8.172, 8.336, 4.521], [4.875, 3.758, 9.319], [5.859, 9.127, 4.115], [3.204, 3.262, 2.0], [3.526, 9.557, 8.752], [4.085, 5.743, 5.467], [8.09, 2.368, 5.003], [0.709, 0.212, 8.816], [8.004, 2.153, 2.591], [8.949, 4.597, 1.868], [4.363, 0.67, 1.113], [0.587, 2.937, 3.524]], "O": [[5.68, 8.367, 0.163], [9.871, 0.416, 3.989], [4.632, 0.668, 6.315], [3.604, 8.266, 6.399], [2.307, 2.354, 9.613], [9.949, 9.211, 6.315], [9.983, 5.681, 9.143], [2.595, 5.401, 0.118], [2.092, 0.507, 6.57], [9.823, 2.261, 0.55], [7.172, 9.873, 6.566], [1.731, 7.685, 9.029], [2.916, 3.476, 4.962], [2.808, 4.393, 7.522], [7.606, 9.195, 1.698], [4.422, 6.294, 8.105], [3.062, 8.412, 2.44], [9.139, 4.203, 6.682], [1.25, 5.496, 5.805], [7.316, 5.115, 8.545], [0.752, 7.123, 1.264], [7.374, 3.078, 0.13], [8.038, 7.404, 9.52], [1.615, 5.391, 2.743], [6.099, 7.451, 6.328], [0.821, 8.007, 4.099], [4.108, 5.781, 2.448], [5.517, 2.111, 4.096], [7.027, 2.691, 7.512], [5.885, 0.73, 8.94], [8.949, 6.604, 6.952], [9.626, 1.734, 7.065], [3.144, 0.829, 3.534]], "Si": [[3.775, 4.914, 8.7], [1.148, 6.467, 9.898], [6.912, 2.822, 3.797], [3.435, 9.749, 7.05], [2.958, 4.875, 1.811], [7.855, 5.483, 2.973], [8.539, 6.209, 8.504], [4.562, 6.943, 6.577], [7.159, 8.488, 3.134], [0.155, 4.546, 3.115], [9.258, 1.891, 3.775], [7.131, 7.886, 0.772], [3.088, 9.981, 2.038], [4.927, 9.791, 9.798], [0.547, 0.414, 7.157], [6.825, 8.703, 5.529], [8.502, 2.752, 6.568], [9.736, 8.969, 4.723], [1.955, 9.252, 9.454], [8.547, 3.025, 1.24], [9.629, 5.54, 5.867], [2.72, 4.762, 5.912], [6.566, 3.724, 8.935], [1.071, 1.409, 0.021]]}}, "structure_relaxed_by_dft": {"cubic_cell_side_angstrom": 10.02, "positions_angstrom": {"Al": [[6.16, 1.021, 7.302], [3.841, 2.392, 0.48], [4.779, 0.584, 4.379], [2.425, 2.573, 3.537], [4.903, 5.238, 3.895], [1.663, 7.452, 2.736]], "N": [[6.553, 4.505, 3.593], [9.17, 5.505, 4.192], [1.721, 0.082, 0.997], [7.132, 6.926, 2.268], [8.164, 8.357, 4.51], [4.884, 3.765, 9.315], [5.849, 9.14, 4.108], [3.191, 3.248, 1.986], [3.518, 9.581, 8.766], [4.083, 5.756, 5.469], [8.082, 2.368, 4.995], [0.696, 0.207, 8.819], [7.997, 2.145, 2.59], [8.932, 4.593, 1.877], [4.387, 0.653, 1.13], [0.574, 2.946, 3.525]], "O": [[5.687, 8.358, 0.126], [9.863, 0.418, 3.984], [4.631, 0.667, 6.321], [3.601, 8.277, 6.414], [2.322, 2.332, 9.59], [9.948, 9.209, 6.31], [10.005, 5.667, 9.169], [2.616, 5.397, 0.113], [2.086, 0.502, 6.579], [9.847, 2.287, 0.559], [7.169, 9.898, 6.557], [1.745, 7.685, 9.04], [2.941, 3.493, 4.935], [2.819, 4.394, 7.519], [7.557, 9.219, 1.685], [4.429, 6.307, 8.109], [3.092, 8.414, 2.437], [9.137, 4.187, 6.676], [1.243, 5.464, 5.799], [7.332, 5.107, 8.552], [0.777, 7.118, 1.278], [7.373, 3.07, 0.134], [8.054, 7.385, 9.535], [1.615, 5.378, 2.758], [6.098, 7.467, 6.322], [0.826, 8.012, 4.098], [4.093, 5.778, 2.448], [5.507, 2.113, 4.105], [7.028, 2.686, 7.514], [5.868, 0.751, 8.945], [8.967, 6.588, 6.974], [9.646, 1.733, 7.04], [3.128, 0.836, 3.522]], "Si": [[3.787, 4.925, 8.692], [1.169, 6.468, 9.914], [6.906, 2.818, 3.794], [3.433, 9.76, 7.066], [2.949, 4.858, 1.822], [7.837, 5.485, 2.959], [8.567, 6.191, 8.528], [4.564, 6.961, 6.576], [7.144, 8.503, 3.123], [0.141, 4.554, 3.117], [9.248, 1.894, 3.776], [7.126, 7.893, 0.765], [3.096, 9.98, 2.034], [4.926, 9.786, 9.802], [0.543, 0.407, 7.163], [6.812, 8.729, 5.521], [8.5, 2.739, 6.551], [9.736, 8.974, 4.715], [1.947, 9.256, 9.472], [8.554, 3.012, 1.238], [9.625, 5.521, 5.869], [2.727, 4.757, 5.909], [6.575, 3.719, 8.937], [1.074, 1.411, 0.014]]}}, "run_times": ["a learned potential's quench at 7 K/ps in LAMMPS, 4 melts to a run, 4 runs (398 to 401 atoms): 4,118 to 4,411 s each on 4 vCPUs (AMD EPYC).", "a learned potential's quench of 6 small cells in LAMMPS (79 atoms): 279 s on 4 vCPUs (AMD EPYC).", "r²SCAN relaxation, 6 runs (79 to 82 atoms): 23 to 38 s each on 16 vCPUs (Intel Xeon).", "r²SCAN single point, 6 runs (79 to 82 atoms): 7 to 19 s each on 16 vCPUs (Intel Xeon).", "HSE06 single point, 6 runs (79 to 82 atoms): 22 to 37 s each on 16 vCPUs (Intel Xeon)."]}